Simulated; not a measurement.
{"series": "Diffusion of Br along the Σ5 (210)[001] symmetric tilt boundary of metals", "what_changes": "the host", "about": "These values are gathered from the members' own records, and the series may have further members that aren't given here. A pair of members is compared in the methods that have both. The methods disagree on it if two put it in opposite orders, each by more than any stated margin, and it's otherwise too close to tell if one is within that margin. Signs are counted likewise. A percentage is null where the mean size is within the margin. Agreement between methods doesn't show that they're right.", "quantities": [{"quantity": "activation energy in the easiest direction, in eV", "methods_and_checks": ["r²SCAN forms and saddles in the DFT code, from a learned potential's search, with the other methods as single points on those structures, scaled to their own lattices. They're at 0 K, with one defect in a small periodic cell. Each activation energy counts from the lowest state in its own cell, so a boundary that binds the mover can have a higher one than the crystal and still carry more. H, B, C, N and O were made to travel only as interstitials. This sort missed its lab check, of activation energies in metals. Differences between guests in one metal were off by 0.41 eV, or 148% of their measured size. Differences between metals' self-diffusion were off by 0.50 eV, or 54% of their measured size. Most guests' measurements are of the triple product, which includes segregation, and were compared with the route's top over the guest in the perfect crystal. The median of three of our higher-energy boundaries stood for a polycrystal. Each was taken in its easiest direction, though a real polycrystal needs the harder ones too."], "members": [{"member": "Cu (fcc)", "note": "For Br in place of Cu, with one Cu vacancy, at the boundary: its highest hop along [001] moves 4 atoms at once, by 7.6 Å in all, in a cell only 8.8 Å wide, so its barrier may depend on that width. For Br as an interstitial, or on a site beside an interstitial Cu atom, at the boundary: in this narrow cell it can travel through its periodic image, by a closed row of displaced atoms or by leaving a part of itself behind, which is no lone defect's route. Such forms, and the hops whose proposed paths do so, were set aside. ", "r²SCAN": 1.27, "PBEsol": 1.17, "RPBE": 1.09}, {"member": "Mo (bcc)", "r²SCAN": 1.92, "PBEsol": 1.89, "RPBE": 1.79}, {"member": "Rh (fcc)", "r²SCAN": 1.33, "PBEsol": 1.42, "RPBE": 1.26}, {"member": "Ir (fcc)", "note": "For Br in place of Ir, with one Ir vacancy, at the boundary: in this narrow cell it can travel through its periodic image, by a closed row of displaced atoms or by leaving a part of itself behind, which is no lone defect's route. Such forms, and the hops whose proposed paths do so, were set aside. ", "r²SCAN": 2.58, "PBEsol": 2.45, "RPBE": 2.36}], "agreement": {"margin": 0.05, "all methods": {"on_each_member's_sign": {"agree": 4, "disagree": 0}, "on_each_pair's_order": {"agree": 6, "disagree": 0}}, "PBEsol against r²SCAN": {"on_each_member's_sign": {"agree": 4, "disagree": 0}, "on_each_pair's_order": {"agree": 6, "disagree": 0}, "mean_difference": -0.0425, "mean_absolute_difference_as_percent_of_the_mean_size": 4.9, "mean_absolute_difference_in_changes_between_members_as_percent_of_their_mean_size": 16.2}, "RPBE against r²SCAN": {"on_each_member's_sign": {"agree": 4, "disagree": 0}, "on_each_pair's_order": {"agree": 6, "disagree": 0}, "mean_difference": -0.15, "mean_absolute_difference_as_percent_of_the_mean_size": 8.5, "mean_absolute_difference_in_changes_between_members_as_percent_of_their_mean_size": 11.1}}}, {"quantity": "segregation energy of the lowest state, in eV (negative where it's bound)", "methods_and_checks": ["r²SCAN forms and saddles in the DFT code, from a learned potential's search, with the other methods as single points on those structures, scaled to their own lattices. They're at 0 K, with one defect in a small periodic cell. Each activation energy counts from the lowest state in its own cell, so a boundary that binds the mover can have a higher one than the crystal and still carry more. H, B, C, N and O were made to travel only as interstitials. This sort missed its lab check, of activation energies in metals. Differences between guests in one metal were off by 0.41 eV, or 148% of their measured size. Differences between metals' self-diffusion were off by 0.50 eV, or 54% of their measured size. Most guests' measurements are of the triple product, which includes segregation, and were compared with the route's top over the guest in the perfect crystal. The median of three of our higher-energy boundaries stood for a polycrystal. Each was taken in its easiest direction, though a real polycrystal needs the harder ones too."], "members": [{"member": "Cu (fcc)", "note": "For Br in place of Cu, with one Cu vacancy, at the boundary: its highest hop along [001] moves 4 atoms at once, by 7.6 Å in all, in a cell only 8.8 Å wide, so its barrier may depend on that width. For Br as an interstitial, or on a site beside an interstitial Cu atom, at the boundary: in this narrow cell it can travel through its periodic image, by a closed row of displaced atoms or by leaving a part of itself behind, which is no lone defect's route. Such forms, and the hops whose proposed paths do so, were set aside. ", "r²SCAN": -1.67, "PBEsol": -1.45, "RPBE": -1.44}, {"member": "Mo (bcc)", "r²SCAN": -2.12, "PBEsol": -1.69, "RPBE": -1.81}, {"member": "Rh (fcc)", "r²SCAN": -1.49, "PBEsol": -1.48, "RPBE": -1.33}, {"member": "Ir (fcc)", "note": "For Br in place of Ir, with one Ir vacancy, at the boundary: in this narrow cell it can travel through its periodic image, by a closed row of displaced atoms or by leaving a part of itself behind, which is no lone defect's route. Such forms, and the hops whose proposed paths do so, were set aside. ", "r²SCAN": -2.41, "PBEsol": -1.96, "RPBE": -2.14}], "agreement": {"margin": 0.05, "all methods": {"on_each_member's_sign": {"agree": 4, "disagree": 0}, "on_each_pair's_order": {"agree": 5, "disagree": 0, "too_close_to_tell": 1}}, "PBEsol against r²SCAN": {"on_each_member's_sign": {"agree": 4, "disagree": 0}, "on_each_pair's_order": {"agree": 5, "disagree": 0, "too_close_to_tell": 1}, "mean_difference": 0.278, "mean_absolute_difference_as_percent_of_the_mean_size": 14.4, "mean_absolute_difference_in_changes_between_members_as_percent_of_their_mean_size": 47.7}, "RPBE against r²SCAN": {"on_each_member's_sign": {"agree": 4, "disagree": 0}, "on_each_pair's_order": {"agree": 6, "disagree": 0}, "mean_difference": 0.242, "mean_absolute_difference_as_percent_of_the_mean_size": 12.6, "mean_absolute_difference_in_changes_between_members_as_percent_of_their_mean_size": 15.3}}}, {"quantity": "activation energy in the easiest direction less the perfect crystal's, in eV", "methods_and_checks": ["r²SCAN forms and saddles in the DFT code, from a learned potential's search, with the other methods as single points on those structures, scaled to their own lattices. They're at 0 K, with one defect in a small periodic cell. Each activation energy counts from the lowest state in its own cell, so a boundary that binds the mover can have a higher one than the crystal and still carry more. H, B, C, N and O were made to travel only as interstitials. This sort missed its lab check, of activation energies in metals. Differences between guests in one metal were off by 0.41 eV, or 148% of their measured size. Differences between metals' self-diffusion were off by 0.50 eV, or 54% of their measured size. Most guests' measurements are of the triple product, which includes segregation, and were compared with the route's top over the guest in the perfect crystal. The median of three of our higher-energy boundaries stood for a polycrystal. Each was taken in its easiest direction, though a real polycrystal needs the harder ones too."], "members": [{"member": "Cu (fcc)", "note": "For Br in place of Cu, with one Cu vacancy, at the boundary: its highest hop along [001] moves 4 atoms at once, by 7.6 Å in all, in a cell only 8.8 Å wide, so its barrier may depend on that width. For Br as an interstitial, or on a site beside an interstitial Cu atom, at the boundary: in this narrow cell it can travel through its periodic image, by a closed row of displaced atoms or by leaving a part of itself behind, which is no lone defect's route. Such forms, and the hops whose proposed paths do so, were set aside. ", "r²SCAN": -0.17, "PBEsol": -0.42, "RPBE": -0.15}, {"member": "Mo (bcc)", "r²SCAN": -2.05, "PBEsol": -2.1, "RPBE": -1.83}, {"member": "Rh (fcc)", "r²SCAN": -1.55, "PBEsol": -1.91, "RPBE": -1.46}, {"member": "Ir (fcc)", "note": "For Br in place of Ir, with one Ir vacancy, at the boundary: in this narrow cell it can travel through its periodic image, by a closed row of displaced atoms or by leaving a part of itself behind, which is no lone defect's route. Such forms, and the hops whose proposed paths do so, were set aside. ", "r²SCAN": -0.52, "PBEsol": -1.15, "RPBE": -0.63}], "agreement": {"margin": 0.05, "all methods": {"on_each_member's_sign": {"agree": 4, "disagree": 0}, "on_each_pair's_order": {"agree": 6, "disagree": 0}}, "PBEsol against r²SCAN": {"on_each_member's_sign": {"agree": 4, "disagree": 0}, "on_each_pair's_order": {"agree": 6, "disagree": 0}, "mean_difference": -0.323, "mean_absolute_difference_as_percent_of_the_mean_size": 30.1, "mean_absolute_difference_in_changes_between_members_as_percent_of_their_mean_size": 27.7}, "RPBE against r²SCAN": {"on_each_member's_sign": {"agree": 4, "disagree": 0}, "on_each_pair's_order": {"agree": 6, "disagree": 0}, "mean_difference": 0.055, "mean_absolute_difference_as_percent_of_the_mean_size": 10.3, "mean_absolute_difference_in_changes_between_members_as_percent_of_their_mean_size": 15.9}}}, {"quantity": "activation energy of that mover's dilute flux in the easiest direction less the perfect crystal's, in eV (with the segregation energy counted)", "methods_and_checks": ["r²SCAN forms and saddles in the DFT code, from a learned potential's search, with the other methods as single points on those structures, scaled to their own lattices. They're at 0 K, with one defect in a small periodic cell. Each activation energy counts from the lowest state in its own cell, so a boundary that binds the mover can have a higher one than the crystal and still carry more. H, B, C, N and O were made to travel only as interstitials. This sort missed its lab check, of activation energies in metals. Differences between guests in one metal were off by 0.41 eV, or 148% of their measured size. Differences between metals' self-diffusion were off by 0.50 eV, or 54% of their measured size. Most guests' measurements are of the triple product, which includes segregation, and were compared with the route's top over the guest in the perfect crystal. The median of three of our higher-energy boundaries stood for a polycrystal. Each was taken in its easiest direction, though a real polycrystal needs the harder ones too."], "members": [{"member": "Cu (fcc)", "note": "For Br in place of Cu, with one Cu vacancy, at the boundary: its highest hop along [001] moves 4 atoms at once, by 7.6 Å in all, in a cell only 8.8 Å wide, so its barrier may depend on that width. For Br as an interstitial, or on a site beside an interstitial Cu atom, at the boundary: in this narrow cell it can travel through its periodic image, by a closed row of displaced atoms or by leaving a part of itself behind, which is no lone defect's route. Such forms, and the hops whose proposed paths do so, were set aside. ", "r²SCAN": -1.84, "PBEsol": -1.87, "RPBE": -1.59}, {"member": "Mo (bcc)", "r²SCAN": -4.17, "PBEsol": -3.79, "RPBE": -3.64}, {"member": "Rh (fcc)", "r²SCAN": -3.05, "PBEsol": -3.38, "RPBE": -2.8}, {"member": "Ir (fcc)", "note": "For Br in place of Ir, with one Ir vacancy, at the boundary: in this narrow cell it can travel through its periodic image, by a closed row of displaced atoms or by leaving a part of itself behind, which is no lone defect's route. Such forms, and the hops whose proposed paths do so, were set aside. ", "r²SCAN": -2.92, "PBEsol": -3.11, "RPBE": -2.76}], "agreement": {"margin": 0.05, "all methods": {"on_each_member's_sign": {"agree": 4, "disagree": 0}, "on_each_pair's_order": {"agree": 5, "disagree": 0, "too_close_to_tell": 1}}, "PBEsol against r²SCAN": {"on_each_member's_sign": {"agree": 4, "disagree": 0}, "on_each_pair's_order": {"agree": 6, "disagree": 0}, "mean_difference": -0.0425, "mean_absolute_difference_as_percent_of_the_mean_size": 7.8, "mean_absolute_difference_in_changes_between_members_as_percent_of_their_mean_size": 32.2}, "RPBE against r²SCAN": {"on_each_member's_sign": {"agree": 4, "disagree": 0}, "on_each_pair's_order": {"agree": 5, "disagree": 0, "too_close_to_tell": 1}, "mean_difference": 0.297, "mean_absolute_difference_as_percent_of_the_mean_size": 9.9, "mean_absolute_difference_in_changes_between_members_as_percent_of_their_mean_size": 15.6}}}]}